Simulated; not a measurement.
{"property": "how strain changes a point defect's energies", "host": "monoclinic HfO2", "formula": "HfO2", "defect": "Mg on a site of Hf paired with Si on a site of Hf", "symbol": "Mg_Hf–Si_Hf", "method": "Plane-wave PAW DFT, in a supercell of 144 sites with one k-point away from Γ, Gaussian smearing of 0.01 eV and no symmetry, at 0 K and without vibrations, dispersion or spin–orbit coupling. Each charge starts from its own lowest site, structure and spin, which a search of many sites, rebonded shapes and random moves had found in r²SCAN and HSE06, without strain and with an older build. HSE06 relaxed the atoms to 0.005 eV/Å without strain, and to 0.01 at each strain of the series. DD-r²SCAN and r²SCAN each moved the atoms again, without strain. Each method has its own lattice and elastic constants, and its cutoff's middle is 510 eV in HSE06, 570 eV in DD-r²SCAN and 570 eV in r²SCAN. DD-r²SCAN is a dielectric-dependent global hybrid on r²SCAN, whose 22.0% of exact exchange is the inverse of r²SCAN's optical permittivity. Each relaxed cell was searched for lower electronic states. A strained one starts from the unstrained structure and magnetic order, so another form may come lower under strain. Dipoles come from the stress less the perfect supercell's, averaged over the defect's own symmetry. Charged formation energies have Kumagai and Oba's correction, with r²SCAN's static permittivity and its slope in the strain. Their dipoles take the band edge's own slope, in place of the program's estimated offset.", "known_error": "Against measurements, and as a share of their mean size, HSE06 missed the volumes of 12 dopants in Si, Ge, GaAs and diamond by 20% on average, the pressure shifts of 16 levels in Si, Ge, GaAs and InP by 19%, and the traceless dipoles of 6 defects in Si and diamond by 26%, with every clear sign right. Most of those levels' shifts are largely the band's own. No other host was checked, and so no oxide or nitride.", "definitions": "Strain and stress are positive in tension. The conventional cell's a lies along x and its b in the plane of x and y, and tensors are listed as xx, yy, zz, yz, xz and xy. The elastic dipole is minus the formation energy's slope in the strain, with the atoms' chemical potentials fixed. The relaxation volume is that energy's slope in the pressure, where 1 Å³ is 6.24 meV/GPa. It's the crystal's change of volume at a fixed number of sites. An atom's listed neighbours are only its nearest, and may leave out bonds that are over about a tenth longer. A charged defect's values depend on where its electrons go, and have the Fermi level tied to the valence band's top unless they name the conduction band. Where a strain splits either edge, dipoles and slopes take its mean, while the series takes the highest valence state and the lowest conduction one. Under biaxial strain the crystal is a film on the named plane with a free face, and under uniaxial stress a bar along the named direction with free sides, both by linear elasticity. The values hold only for the printed form and its copies under the host's symmetry. Any form on an unlike site or along an unlike bond wasn't strained, though it can lie close in energy and have slopes of the other sign.", "notes": ["By the search it can also take the charge -4, -3, 0 and +1, at which it wasn't strained."], "host_crystal": {"space_group": "P2_1/c", "a_b_c_Å": {"HSE06": [5.127, 5.174, 5.302], "DD-r²SCAN": [5.102, 5.164, 5.274], "r²SCAN": [5.113, 5.182, 5.295]}, "β_in_HSE06_degrees": 99.6, "volume_per_atom_Å3": {"HSE06": 11.56, "DD-r²SCAN": 11.42, "r²SCAN": 11.53}, "bulk_modulus_GPa": {"HSE06": 209, "DD-r²SCAN": 202, "r²SCAN": 195}, "elastic_constants_in_HSE06_GPa": {"C11": 358, "C12": 180, "C13": 107, "C15": 45, "C22": 421, "C23": 174, "C25": -9, "C33": 305, "C35": 2, "C44": 97, "C46": -11, "C55": 101, "C66": 141}, "band_gap_eV": {"HSE06": 5.72, "DD-r²SCAN": 6.59, "r²SCAN": 4.59}, "gap_under_pressure_meV_per_GPa": {"HSE06": 0.4, "DD-r²SCAN": 7.8, "r²SCAN": 5.4}, "dipole_to_add_per_unit_charge_for_the_conduction_band_in_HSE06_eV": [0.9, 1.7, -2.1, 0.0, -2.7, 0.0]}, "states": [{"charge": -2, "net_spin_μB": 0, "structure_in_HSE06": {"point_group_within_0.1_Å": "1", "in_words": "One Mg has 6 O at 1.99 to 2.20 Å, and lies 0.25 Å from a site of Hf, which in the perfect crystal has 7 neighbours at a mean 2.15 Å. One Si has 4 O at 1.63 to 1.69 Å, and lies 0.74 Å from a site of Hf, which in the perfect crystal has 7 neighbours at a mean 2.15 Å. The host's other largest moves are O by 0.60 Å, O by 0.34 Å and O by 0.33 Å.", "nearest_atoms_Å": ["Mg -0.39 -0.94 1.18", "Si 0.39 0.94 -1.18", "O 1.06 -0.11 -2.26", "O 0.83 0.53 0.34", "O -1.24 0.57 -1.01", "O 1.45 2.26 -1.28", "O 1.30 -1.98 1.39", "O 0.32 -0.12 2.98", "O -1.59 -2.39 2.23", "O -1.14 -2.17 -0.44", "O -2.03 0.33 1.92", "O -1.26 0.16 -3.54"]}, "Bader_charges_and_volumes_in_HSE06": "Mg +1.77 e and 4.8 Å³; Si +3.27 e and 3.2 Å³; the perfect host's Hf +2.77 e and 9.8 Å³; the perfect host's O -1.39 e and 12.5 Å³", "elastic_dipole_eV": {"HSE06": [1.0, -6.9, 5.1, 0.5, 3.9, -4.6], "DD-r²SCAN": [1.7, -8.6, 7.9, 0.2, 3.7, -4.6], "r²SCAN": [1.7, -8.1, 7.1, 0.3, 3.8, -4.3]}, "relaxation_volume_Å3": {"HSE06": 0.9, "DD-r²SCAN": 2.8, "r²SCAN": 2.4}, "relaxation_volume_with_the_Fermi_level_at_the_conduction_band_Å3": {"HSE06": 0.8, "DD-r²SCAN": 0.3, "r²SCAN": 0.7}, "slopes_of_the_formation_energy": {"meV_per_%_of_biaxial_strain": {"(0 0 1)": {"HSE06": 120, "DD-r²SCAN": 155, "r²SCAN": 144}}, "meV_per_%_of_strain_under_uniaxial_stress": {"[1 0 0]": {"HSE06": -11, "DD-r²SCAN": -28, "r²SCAN": -23}}}}], "agreement_of_the_methods": "Each of the defect's volumes and slopes has 3 methods. Of the 4 that aren't close to zero, they agree on every sign, and their range is a median 61% of the largest size.", "series_in_HSE06": {"hydrostatic_pressure": {"volume_change_%": [-1.5, 0.0, 1.5], "pressure_GPa": [3.05, 0.0, -3.16], "band_gap_eV": [5.732, 5.718, 5.723], "charge_-2": {"change_in_formation_energy_meV": [29, 0, -7], "mean_distance_from_Mg_to_its_6_nearest_O_Å": [2.103, 2.116, 2.13], "mean_distance_from_Si_to_its_4_nearest_O_Å": [1.665, 1.664, 1.664]}}, "biaxial_strain_on_(0 0 1)": {"strain_%": [-2.0, -1.0, 0.0, 1.0, 2.0], "stress_GPa": [-8.91, -4.41, 0.0, 4.24, 8.28], "volume_change_per_unit_strain": 1.08, "band_gap_eV": [5.882, 5.782, 5.718, 5.67, 5.63], "rise_of_the_valence_top_beyond_its_mean_slope_meV": [-37, -8, 0, -7, -28], "charge_-2": {"change_in_formation_energy_meV": [-320, -145, 0, 103, 157], "mean_distance_from_Mg_to_its_6_nearest_O_Å": [2.086, 2.1, 2.116, 2.131, 2.145], "mean_distance_from_Si_to_its_4_nearest_O_Å": [1.66, 1.662, 1.664, 1.665, 1.664]}}, "uniaxial_stress_along_[1 0 0]": {"strain_%": [-1.0, 0.0, 1.0], "stress_GPa": [-2.48, 0.0, 2.59], "volume_change_per_unit_strain": 0.49, "band_gap_eV": [5.737, 5.718, 5.7], "charge_-2": {"change_in_formation_energy_meV": [11, 0, -9], "mean_distance_from_Mg_to_its_6_nearest_O_Å": [2.11, 2.116, 2.122], "mean_distance_from_Si_to_its_4_nearest_O_Å": [1.664, 1.664, 1.664]}}}, "run_times": ["HSE06 relaxation and search for lower states of the perfect supercell, in the DFT code (144 atoms): 42 s on one H200.", "HSE06 relaxation and search for lower states, in the DFT code (144 atoms): 44 s on one H100.", "HSE06 relaxations and searches for lower states under strain of the perfect supercell, in the DFT code, 2 runs (144 atoms): 76 to 92 s each on one H200.", "HSE06 relaxations and searches for lower states under strain of the perfect supercell, in the DFT code (144 atoms): 138 s on one H100.", "HSE06 relaxations and searches for lower states under strain, in the DFT code (144 atoms): 277 s on one H100.", "DD-r²SCAN relaxation and search for lower states of the perfect supercell, in the DFT code (144 atoms): 56 s on one H200.", "DD-r²SCAN relaxation and search for lower states, in the DFT code (144 atoms): 58 s on one H100.", "r²SCAN relaxation and search for lower states of the perfect supercell, in the DFT code (144 atoms): 178 s on 16 vCPUs (AMD EPYC).", "r²SCAN relaxation and search for lower states, in the DFT code (144 atoms): 265 s on 16 vCPUs (AMD EPYC 9755)."]}